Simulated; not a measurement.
{"film": "amorphous Ga–Zn oxide (Ga:Zn = 1:2)", "defect": "one H in an oxygen vacancy", "series": "Single H atoms in oxygen vacancies in amorphous Ga–Zn oxide (Ga:Zn = 1:2), from site to site", "method": "Plane-wave PAW DFT in our DFT code, at the one k-point (¼, ¼, ¼) and at the film's own fixed lattice. r²SCAN found the structures, with the middle of a smooth cutoff at 330 eV in the searches and then at 540 eV. HSE06, DD-PBE0 and HISS are single points at those structures, at 510 eV. DD-PBE0 has 1/ε∞ = 0.302 of exact exchange, by the film's calculated ε∞, and HISS is a double range-separated hybrid. An even number of electrons was relaxed without spin, and then tested for a lower magnetic state in r²SCAN, but in the hybrids only at saddles with a narrow gap. \"HSE06, relaxed\" is no single point, but has each structure converged again in HSE06. At each charge DFT relaxed starting structures about the site, and for a full shell that stayed there a learned potential proposed more. The lowest form at the site was taken, which needn't be the lowest in the cell. Where hops were searched, it then settled, step by step, into any lower minimum that it reaches with its electrons kept, either over less than 0.2 eV or, if that minimum is no hop away, by a way no higher than its lowest hop. Values are for the settled form unless they say otherwise. Only forms with the H on metal were searched, and a hydroxyl beside trapped electrons may lie lower. Further electrons count as the defect's if a metal within 4.2 Å of the H has a good share of them, so their trap may be a new bond beside it. Some starts at −1 moved metals or an O by 1 to 3 Å to make room for one, and how fast such a form arises is unknown. The learned potential followed up only the first round of those starts, and only where that gave a new or lower form. A hop moves an O or H by over 1.5 Å to another site, or changes what an H is bonded to. It keeps any trapped electrons at every minimum and saddle on its way, and in r²SCAN has a barrier back of at least 0.15 eV. Its barrier is r²SCAN's highest saddle over the start, with no zero-point energy or correction for images. Where it has several, those within 0.1 eV of that one were tested too, and some lower ones, as where its prefactor is large. Its rate adds the waiting time over any of them that lengthens the wait by a quarter or more in some method. An untested one may still be the slowest. A rate is along that one way, and counts no time in any minimum but the start. A hop's end may fall further. A single hop may be undone, so these aren't the activation energies of diffusion. Climbing-image nudged elastic bands (NEBs) ran towards the likeliest neighbouring minima. A saddle was sought at each hump, and any that converged was relaxed down both sides, until saddles, or NEBs with no hump, joined the two ends, or a few rounds had run. The lowest hops found are given, with each sort of end in turn. Rates are from harmonic transition-state theory with quantum modes and no thermal expansion, times Skodje and Truhlar's tunnelling factor for a parabolic barrier. A prefactor is one saddle's rate divided by exp(−barrier/kT), so it includes the zero-point energy, which the barrier leaves out. Every method's rate has r²SCAN's prefactor, in which any other mode within 15 cm⁻¹ of zero counts as 15. The modes are the whole cell's, at the lower cutoff. Structures and charges are r²SCAN's. In, Ga and Zn count as bonded to O within 2.65, 2.35 and 2.5 Å, and to H within 2.45, 2.2 and 2.25. A bond to O is broken or made if it passes that by 0.15 Å on both sides. Coordinates are in Å from the O, the vacant site, the H or the middle of two H.", "film's_making": "The film is modelled by 7 cubic, periodic and stoichiometric cells of 156 atoms, with no surface and no hydrogen of their own. A learned potential cooled each from a melt, at 30 K/ps from 1,900 to 700 K, at no pressure. Most compositions were cooled more slowly, but those like this one then tend to crystallise. 1 more of this film's cells was dropped for beginning to crystallise. r²SCAN relaxed the cells to zero pressure, though a cube keeps a shear stress of about 1 GPa, and aged them: it put a vacancy (neutral, and +2) or a proton at each O, or a hydride beside each metal atom, relaxed, undid that and relaxed again, and kept any form that was over 0.04 eV lower with no O–O or metal–metal bond. A wider search can still find lower ones. A sputtered or ALD film isn't made so, and its structure may differ.", "known_errors": "At 34 sites r²SCAN's search was repeated with twice the effort and another seed. Of their 50 lowest barriers, 37 stayed within 0.05 eV. The rest moved by a median of 24%, and three several-fold, mostly as the defect began in another form. At the full cutoff and with opposite finite differences, 12 hops' r²SCAN prefactors moved by 0.08 of a decade (root mean square; 20%), but the harmonic approximation itself wasn't tested. Converged again in cells eight times as large, in r²SCAN at the lower cutoff, 61 barriers moved by 0.10 eV (root mean square; 12% of their mean), and most where the defect rearranges the film widely. Nine more had saddles whose filled level lay over r²SCAN's conduction edge or within 0.3 eV of it, and at least four of those ionised. Even with their electrons kept at the defect, the nine fell by 25% on average (17% in HSE06 at those structures), and two by over 75%. At the same structures, 31 r²SCAN barriers differed in VASP by 0.05 eV (root mean square; 6%). Against the RPA at the same structures, 36 barriers of defects with H were on average 12% lower in r²SCAN, and 7 to 8% in HSE06 and DD-PBE0, while HISS's scattered by 12%. For 24 of bare vacancies, the root mean square difference was 5% in HSE06 and DD-PBE0, 10% in r²SCAN and 14% in HISS.", "lab_check": "We found no measured barrier or rate that is known to be this defect's, so these values are unchecked. Models of films' anneals and transistors' drift that were built on like calculations have missed their tests against measurements.", "cell": {"atoms": "Ga24 Zn48 O84", "side_Å": 12.45, "film's_density_g/cm³": 5.14}, "site": "cell 2, site 108 (Ga2Zn2), an O that was chosen at random, apart from its cell's others", "charges": [{"charge": "+1", "start": {"vacant_O_site_in_the_perfect_film": {"its_metals_(and_how_many_O_each_has)": "Ga at 1.87 Å (4 O), Ga at 1.93 Å (4 O), Zn at 2.01 Å (4 O), Zn at 2.18 Å (4 O)", "Bader_charge_e": -1.31, "electron's_potential_energy_over_the_mean_at_O_eV": -0.9}, "hydrogen_is": "H on metal", "hydrogen": [{"nearest_O_Å": 2.715, "its_metals": "Ga at 1.54 Å (3 O)", "Bader_charge_e": -0.36}]}, "search": "36 relaxations at neighbouring places, 27 NEBs and 32 saddles", "hops": [{"hop": "from H on metal to a hydroxyl", "saddles_on_the_way": 1, "H_moves_Å": [2.35], "film's_change": {"furthest_move": "Zn by 1.31 Å", "move_over_0.5_Å": "2 Zn and 1 O", "bonds_broken": "1 Ga–O and 3 Zn–O", "bonds_made": "2 Zn–O"}, "saddle": {"its_unstable_mode_moves_most": "H", "hydrogen": [{"nearest_O_Å": 1.493, "its_metals": "Ga at 1.75 Å (3 O), Zn at 2.03 Å (3 O)", "Bader_charge_e": -0.02}], "atoms_within_3.5_Å_of_the_moving_H_xyz": "H 0.00 0.00 0.00; O 0.67 -0.45 1.26; Ga 0.37 1.38 -1.02; Zn -0.50 -1.11 -1.63; O 0.04 -2.57 -0.37; Ga -0.27 0.24 2.60; O 2.15 0.82 -1.34; O -1.44 1.61 1.91; Zn 1.63 -2.17 1.03; O 0.54 2.91 0.18; O -2.51 -1.43 0.90; Zn 3.16 0.40 0.23; Ga -1.53 -2.94 0.52; Ga -0.10 2.87 1.94; Zn -3.34 -0.69 -0.72; O 0.71 -1.19 -3.20; O -2.29 -1.48 -2.17", "imaginary_wavenumber_cm⁻¹": 1106}, "end": {"hydrogen_is": "a hydroxyl", "hydrogen": [{"nearest_O_Å": 0.977, "next_O_Å": 2.27, "between_those_O_Å": 2.76, "nearest_O's_metals": "Ga at 1.83 Å (4 O), Zn at 2.06 Å (4 O)", "Bader_charge_e": 0.57}], "trapped_electrons": {"of_the_highest_filled_level": "Ga with 3 O has 25% (and gains 0.82 e), Zn with 3 O has 15% (and gains 0.34 e)", "closest_of_those_metals": "Ga–Zn at 2.49 Å, against 3.40 in the perfect film"}}, "end_over_the_start_eV": {"r²SCAN": 0.17, "HSE06": 0.09, "DD-PBE0": 0.14, "HISS": 0.22, "HSE06, relaxed": 0.09}, "barrier_eV": {"r²SCAN": 1.08, "HSE06": 1.1, "DD-PBE0": 1.17, "HISS": 1.3, "HSE06, relaxed": 1.1}, "barrier's_range_across_methods": {"eV": 0.22, "percent_of_their_mean": 19}, "zero-point_change_eV": -0.09, "rates": {"100 °C": {"prefactor_THz": 380.0, "log10_of_the_rate_per_second": {"r²SCAN": -0.1, "HSE06": -0.2, "DD-PBE0": -1.3, "HISS": -3.0, "HSE06, relaxed": -0.3}, "range_in_decades": 3.0, "H's_rate_over_D's": 3.1}, "250 °C": {"prefactor_THz": 140.0, "log10_of_the_rate_per_second": {"r²SCAN": 3.7, "HSE06": 3.6, "DD-PBE0": 2.8, "HISS": 1.6, "HSE06, relaxed": 3.6}, "range_in_decades": 2.1, "H's_rate_over_D's": 2.1}, "400 °C": {"prefactor_THz": 91.0, "log10_of_the_rate_per_second": {"r²SCAN": 5.8, "HSE06": 5.8, "DD-PBE0": 5.2, "HISS": 4.2, "HSE06, relaxed": 5.7}, "range_in_decades": 1.6, "H's_rate_over_D's": 1.8}}}, {"hop": "from H on metal to a hydroxyl", "saddles_on_the_way": 1, "H_moves_Å": [1.85], "film's_change": {"furthest_move": "Ga by 0.93 Å", "move_over_0.5_Å": "1 Ga, 1 Zn and 1 O", "bonds_broken": "1 Ga–O and 2 Zn–O", "bonds_made": "1 Ga–O and 1 Zn–O"}, "saddle": {"its_unstable_mode_moves_most": "H", "hydrogen": [{"nearest_O_Å": 1.423, "next_O_Å": 2.53, "between_those_O_Å": 2.88, "nearest_O's_metals": "Ga at 1.86 Å (4 O), Zn at 1.89 Å (4 O)", "its_metals": "Ga at 1.76 Å (3 O)", "Bader_charge_e": 0.05}], "atoms_within_3.5_Å_of_the_moving_H_xyz": "H 0.00 0.00 0.00; O -0.66 0.24 -1.23; Ga 1.54 0.38 0.76; Ga 0.64 1.29 -2.05; O 1.96 1.36 -0.83; Zn -1.52 -1.86 1.15; O -2.25 -0.03 1.51; Zn -2.30 1.19 -1.29; Zn -1.38 1.43 2.36; O 3.15 -0.63 0.78; O -0.63 3.00 1.36; O 1.99 1.80 2.09; O -0.78 -3.30 -0.26", "imaginary_wavenumber_cm⁻¹": 1218}, "end": {"hydrogen_is": "a hydroxyl", "hydrogen": [{"nearest_O_Å": 0.983, "next_O_Å": 2.48, "between_those_O_Å": 3.12, "nearest_O's_metals": "Ga at 1.91 Å (4 O), Zn at 1.93 Å (4 O)", "Bader_charge_e": 0.56}], "trapped_electrons": {"of_the_highest_filled_level": "Ga with 3 O has 34% (and gains 0.98 e)"}}, "end_over_the_start_eV": {"r²SCAN": 0.91, "HSE06": 0.91, "DD-PBE0": 0.98, "HISS": 1.16}, "barrier_eV": {"r²SCAN": 1.53, "HSE06": 1.62, "DD-PBE0": 1.71, "HISS": 1.9, "HSE06, relaxed": 1.62}, "barrier's_range_across_methods": {"eV": 0.37, "percent_of_their_mean": 22}, "zero-point_change_eV": -0.1, "rates": {"100 °C": {"prefactor_THz": 470.0, "log10_of_the_rate_per_second": {"r²SCAN": -6.0, "HSE06": -7.2, "DD-PBE0": -8.4, "HISS": -11.0, "HSE06, relaxed": -7.2}, "range_in_decades": 4.9, "H's_rate_over_D's": 3.8}, "250 °C": {"prefactor_THz": 140.0, "log10_of_the_rate_per_second": {"r²SCAN": -0.6, "HSE06": -1.4, "DD-PBE0": -2.3, "HISS": -4.2, "HSE06, relaxed": -1.5}, "range_in_decades": 3.5, "H's_rate_over_D's": 2.2}, "400 °C": {"prefactor_THz": 86.0, "log10_of_the_rate_per_second": {"r²SCAN": 2.5, "HSE06": 1.8, "DD-PBE0": 1.2, "HISS": -0.3, "HSE06, relaxed": 1.8}, "range_in_decades": 2.7, "H's_rate_over_D's": 1.9}}, "notes": ["At the end, relaxing in HSE06 led to another structure, with a move of 0.8 Å, so that has no value."]}, {"hop": "H moves among the metals", "saddles_on_the_way": 2, "H_moves_Å": [2.98], "film's_change": {"furthest_move": "O by 1.25 Å", "move_over_0.5_Å": "3 O, 1 Zn and 1 Ga", "bonds_broken": "1 Ga–O and 5 Zn–O", "bonds_made": "3 Zn–O"}, "saddle": {"its_unstable_mode_moves_most": "H", "hydrogen": [{"nearest_O_Å": 2.439, "its_metals": "Zn at 1.74 Å (4 O), Ga at 1.93 Å (4 O)", "Bader_charge_e": -0.46}], "atoms_within_3.5_Å_of_the_moving_H_xyz": "H 0.00 0.00 0.00; Zn -1.63 -0.44 -0.42; Ga 0.70 -0.20 -1.79; O 2.29 0.05 -0.82; Ga 2.24 -0.45 0.88; O -0.59 -1.68 -1.71; O -0.44 1.94 1.79; O -1.94 -1.20 1.53; Zn -1.19 0.24 2.62; O 0.19 1.48 -2.50; O -2.37 1.82 -0.52; O 2.25 0.73 2.27; Zn 1.34 2.63 1.48; Ga -1.59 2.92 0.72", "imaginary_wavenumber_cm⁻¹": 271}, "end": {"hydrogen_is": "H on metal", "hydrogen": [{"nearest_O_Å": 2.674, "its_metals": "Ga at 1.61 Å (3 O), Zn at 1.68 Å (3 O)", "Bader_charge_e": -0.41}]}, "end_over_the_start_eV": {"r²SCAN": 1.97, "HSE06": 2.03, "DD-PBE0": 2.02, "HISS": 2.01, "HSE06, relaxed": 2.02}, "barrier_eV": {"r²SCAN": 2.34, "HSE06": 2.46, "DD-PBE0": 2.56, "HISS": 2.79, "HSE06, relaxed": 2.45}, "barrier's_range_across_methods": {"eV": 0.46, "percent_of_their_mean": 18}, "zero-point_change_eV": -0.11, "rates": {"100 °C": {"prefactor_THz": 490.0, "log10_of_the_rate_per_second": {"r²SCAN": -16.9, "HSE06": -18.6, "DD-PBE0": -19.8, "HISS": -23.0, "HSE06, relaxed": -18.5}, "range_in_decades": 6.2, "H's_rate_over_D's": 1.6}, "250 °C": {"prefactor_THz": 270.0, "log10_of_the_rate_per_second": {"r²SCAN": -8.1, "HSE06": -9.3, "DD-PBE0": -10.2, "HISS": -12.5, "HSE06, relaxed": -9.2}, "range_in_decades": 4.4, "H's_rate_over_D's": 1.4}, "400 °C": {"prefactor_THz": 200.0, "log10_of_the_rate_per_second": {"r²SCAN": -3.2, "HSE06": -4.1, "DD-PBE0": -4.8, "HISS": -6.6, "HSE06, relaxed": -4.1}, "range_in_decades": 3.4, "H's_rate_over_D's": 1.3}}}]}], "note_on_the_runs": "A run of rough relaxations has up to four, with the time of all and the steps of the longest.", "run_times": ["rough r²SCAN relaxations of a search, in our DFT code, 9 runs (156 atoms): 429 to 2,350 s each on 4 vCPUs (AMD EPYC, Intel Xeon).", "rough r²SCAN bands, with their saddles and descents, in our DFT code, 27 runs (156 atoms): 180 to 7,686 s each on 4 vCPUs (AMD EPYC, Intel Xeon).", "r²SCAN saddle search and single point, in our DFT code, 3 runs (156 atoms): 174 to 829 s each on 8 vCPUs (AMD EPYC, Intel Xeon).", "single points in HSE06, DD-PBE0, HISS, with the search for lower states, in our DFT code, 6 runs (156 atoms): 39 to 51 s each on one H100.", "HSE06 saddle search and single point, in our DFT code, 3 runs (156 atoms): 24 to 29 s each on one H100.", "r²SCAN relaxation and single point, in our DFT code, 3 runs (156 atoms): 157 to 310 s each on 8 vCPUs (AMD EPYC, Intel Xeon).", "HSE06 relaxation and single point, in our DFT code, 3 runs (156 atoms): 20 to 35 s each on one H100.", "the whole cell's rough r²SCAN force constants, by finite differences, in our DFT code, 4 runs (156 atoms): 159 to 191 s each on one H100."]}